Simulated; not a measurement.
{"series": "Single impacts of Xe at 6.8 eV on bare Pt(111), aimed at point 9 of an evenly scattered sequence", "what_changes": "the angle from the normal", "about": "These values are gathered from the members' own records, and the series may have further members that aren't given here. A pair of members is compared in the methods that have both. The methods disagree on it if two put it in opposite orders, each by more than any stated margin, and it's otherwise too close to tell if one is within that margin. Signs are counted likewise. A percentage is null where the mean size is within the margin. Agreement between methods doesn't show that they're right.", "quantities": [{"quantity": "the share of its energy that the projectile takes away, in %", "methods_and_checks": ["Each value is from one trajectory of a neutral atom into a slab at rest, by Born–Oppenheimer dynamics in VASP in the functional that is named. In r²SCAN this method passed our check against measured scattering and trapping of noble gases on Pt and W, which doesn't test damage or sputtering. The periodic cells are small, which can change what leaves and the damage. Such cells were tested against much larger ones with Ar, on a learned potential. Where either cell lost an atom off its top, both lost as many in about 70%. The counts of broken bonds differed by 28% of their mean. Bonds are judged by distance."], "members": [{"member": "30°", "note": "In r²SCAN: The Xe is reflected, and keeps 2.85 eV (41.9% of its energy). Nothing else leaves within 417 fs. No bond is left broken or new.", "r²SCAN": 41.9}, {"member": "45°", "note": "In r²SCAN: The Xe is reflected, and keeps 4.01 eV (58.9% of its energy). Nothing else leaves within 430 fs. No bond is left broken or new.", "r²SCAN": 58.9}]}, {"quantity": "the projectile's greatest depth beneath the host's highest atom, in Å", "methods_and_checks": ["Each value is from one trajectory of a neutral atom into a slab at rest, by Born–Oppenheimer dynamics in VASP in the functional that is named. In r²SCAN this method passed our check against measured scattering and trapping of noble gases on Pt and W, which doesn't test damage or sputtering."], "members": [{"member": "30°", "r²SCAN": -1.71}, {"member": "45°", "r²SCAN": -1.83}]}, {"quantity": "the greatest kinetic energy of any of the slab's atoms, in eV", "methods_and_checks": ["Each value is from one trajectory of a neutral atom into a slab at rest, by Born–Oppenheimer dynamics in VASP in the functional that is named. In r²SCAN this method passed our check against measured scattering and trapping of noble gases on Pt and W, which doesn't test damage or sputtering."], "members": [{"member": "30°", "r²SCAN": 1.44}, {"member": "45°", "r²SCAN": 0.72}]}, {"quantity": "the potential energy at the step with the greatest force on the projectile, in eV", "methods_and_checks": ["Single points in VASP on structures from one r²SCAN trajectory for each member, counted from the slab at rest and the projectile far away. All the methods share those structures, and what an impact leaves is partly chance, so their agreement doesn't make a jump between members a trend. No such energy has been checked against a measurement."], "members": [{"member": "30°", "r²SCAN": 2.96, "r²SCAN+rVV10": 2.63, "PBEsol": 2.37, "RPBE": 3.76}, {"member": "45°", "r²SCAN": 2.1, "r²SCAN+rVV10": 1.78, "PBEsol": 1.57, "RPBE": 2.86}], "agreement": {"margin": 0.2, "all methods": {"on_each_member's_sign": {"agree": 2, "disagree": 0}, "on_each_pair's_order": {"agree": 1, "disagree": 0}}, "r²SCAN+rVV10 against r²SCAN": {"on_each_member's_sign": {"agree": 2, "disagree": 0}, "on_each_pair's_order": {"agree": 1, "disagree": 0}, "mean_difference": -0.325, "mean_absolute_difference_as_percent_of_the_mean_size": 12.8, "mean_absolute_difference_in_changes_between_members_as_percent_of_their_mean_size": 1.2}, "PBEsol against r²SCAN": {"on_each_member's_sign": {"agree": 2, "disagree": 0}, "on_each_pair's_order": {"agree": 1, "disagree": 0}, "mean_difference": -0.56, "mean_absolute_difference_as_percent_of_the_mean_size": 22.1, "mean_absolute_difference_in_changes_between_members_as_percent_of_their_mean_size": 7.0}, "RPBE against r²SCAN": {"on_each_member's_sign": {"agree": 2, "disagree": 0}, "on_each_pair's_order": {"agree": 1, "disagree": 0}, "mean_difference": 0.78, "mean_absolute_difference_as_percent_of_the_mean_size": 30.8, "mean_absolute_difference_in_changes_between_members_as_percent_of_their_mean_size": 4.7}}}]}